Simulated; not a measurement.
{"property": "energy of slip along a plane", "host": "InN", "host_structure": "wurtzite", "slip": "slip by 1/3[-1 2 -1 0] on (1 0 -1 0)", "condition": "2×10²⁰ free holes per cm³", "series": ["The slip by 1/3[-1 2 -1 0] on (1 0 -1 0) in wurtzite InN, by free carriers"], "definition": "It's the generalised stacking-fault energy: the excess over the perfect crystal, for each unit of area, as the crystal above a plane slips on that below. Its highest value is the unstable fault energy, and isn't a dislocation's Peierls barrier. On the straight path the atoms and the cell relax only along the normal. Its second half mirrors its first. No atom relaxes along the vector, and the plane keeps its smallest cell, so a lower route may exist. Where the plane has unlike gaps between its layers of atoms, the curve is for one of them, which the structure shows. The carriers have a uniform background of opposite charge in place of dopants, in the neutral crystal's lattice. The smearing weakens their binding, and a deep level can draw only on the carriers of this short cell.", "method": "r²SCAN, with plane waves and PAW, in a leaning periodic cell of 28 atoms with no vacuum, and one slip plane in its 22 Å. The learned potential PET-MAD mapped 143 shifts, up to 1.2 Å to either side of the straight path, in the unstrained neutral crystal. It found no route over 4% lower, and r²SCAN's top fell by under 2% when it was shaken and freed sideways. The plane waves faded out smoothly about a cutoff of 510 eV, with Gaussian smearing of 0.1 eV, and energies are taken to zero width. It was relaxed on 10×7×1 k-points, and its energy is on 23×14×2. The DFT code's search for lower electronic states ran on each final structure, and included magnetic ones. HSE06, PBEsol and LDA repeated the highest points as single points on r²SCAN's structures, at 480, 480 and 480 eV. The structures were scaled by 0.998 for PBEsol and 0.988 for LDA, which brings the pure host to that functional's own volume. HSE06 took the coarser mesh, and its energies add r²SCAN's change from that to the finer one. There is no spin–orbit coupling, and no vibration or temperature. Neighbours are listed out to 2.64 Å, or to 1.22 times the nearest one's distance if that is more.", "known_errors": "The energy of slip hasn't been checked against measurements. Cells half as long again moved six curves' tops by 0.3% on average. A search on a wider grid, with about four times the points, found no lower unbroken path for any of 20 curves drawn at random. The effect of strain or of carriers hasn't been checked against measurements.", "doubts": ["Some of these results are doubtful; see the notes after them."], "geometry_r2SCAN": {"vector_in_the_printed_cells_ang": [-3.548, 0.0, 0.0], "its_length_ang": 3.548, "gap_between_the_atomic_planes_ang": 2.048}, "straight_path": {"highest_energy_mJ_per_m2": {"r2SCAN": 1497, "HSE06": 1636, "PBEsol": 1410, "LDA": 1481}, "agreement": "The methods agree on the sign. They span 226, or 15% of their mean size.", "its_share_of_the_vector": 0.5, "steepest_slope_r2SCAN_GPa": 13.87, "curve_r2SCAN": {"share_of_the_vector": [0.083, 0.167, 0.25, 0.333, 0.417, 0.5], "energy_mJ_per_m2": [69.0, 276, 607, 1009, 1358, 1497], "restoring_stress_GPa": [4.68, 9.24, 12.91, 13.61, 8.98, 0.0], "expansion_along_the_normal_ang": [0.0, 0.0, 0.02, 0.05, 0.08, 0.1], "shortest_distance_across_the_plane_ang": ["In–N 2.17", "N–In 2.20", "In–N 2.26", "N–In 2.37", "In–N 2.53", "In–N 2.72"]}, "at_the_highest_point_r2SCAN": {"on_the_coarser_mesh_mJ_per_m2": 1495, "nearest_inequivalent_atoms": [{"element": "In", "height_ang": -1.06, "neighbours_ang": "1 N at 2.172, 2 N at 2.194", "bader_charge_e": 1.54}, {"element": "N", "height_ang": -0.97, "neighbours_ang": "1 In at 2.172, 2 In at 2.231", "bader_charge_e": -1.51}, {"element": "N", "height_ang": 0.88, "neighbours_ang": "1 In at 2.172, 2 In at 2.231", "bader_charge_e": -1.51}, {"element": "In", "height_ang": 0.97, "neighbours_ang": "1 N at 2.172, 2 N at 2.194", "bader_charge_e": 1.54}, {"element": "In", "height_ang": 2.05, "neighbours_ang": "1 N at 2.158, 1 N at 2.171, 2 N at 2.231", "bader_charge_e": 1.5}, {"element": "N", "height_ang": 2.06, "neighbours_ang": "1 In at 2.154, 1 In at 2.171, 2 In at 2.194", "bader_charge_e": -1.51}], "cell_ang": [[3.548, 0.0, 0.0], [0.0, 5.722, 0.0], [0.0, 0.0, 21.605]], "atoms_ang": ["In 0.000 0.007 0.970", "N 0.000 3.558 0.965", "In 1.774 2.868 1.988", "N 1.774 0.697 1.997", "In 1.774 0.007 4.044", "N 1.774 3.558 4.034", "In 0.000 2.868 5.061", "N 0.000 0.697 5.073", "In 0.000 0.007 7.118", "N 0.000 3.558 7.102", "In 1.774 2.868 8.193", "N 1.774 0.697 8.282", "In 0.000 0.007 10.226", "N 0.000 3.558 10.138", "In 1.774 2.868 11.302", "N 1.774 0.697 11.317", "In 1.774 0.007 13.358", "N 1.774 3.558 13.346", "In 0.000 2.868 14.375", "N 0.000 0.697 14.385", "In 0.000 0.007 16.431", "N 0.000 3.558 16.423", "In 1.774 2.868 17.449", "N 1.774 0.697 17.455", "In 1.774 0.007 19.503", "N 1.774 3.558 19.497", "In 0.000 2.868 20.522", "N 0.000 0.697 20.527"]}}, "perfect_crystal_r2SCAN": {"space_group": "P6_3mc (186)", "unstrained_cell_to_which_the_indices_refer": {"a_ang": 3.548, "b_ang": 3.548, "c_ang": 5.722, "alpha": 90.0, "beta": 90.0, "gamma": 120.0}, "bulk_modulus_at_fixed_shape_and_sites_GPa": 140, "unstrained_gap_eV": 0.08, "atoms": [{"element": "In", "neighbours_ang": "3 N at 2.161, 1 N at 2.171", "bader_charge_e": 1.56}, {"element": "N", "neighbours_ang": "3 In at 2.161, 1 In at 2.171", "bader_charge_e": -1.55}]}, "notes_on_the_results": {"doubts": ["In HSE06 the DFT code warned of gap_may_close. That is a numerical caution on a cell with little or no gap, and not a finding."]}, "run_times": ["r²SCAN relaxation of the perfect crystal, in the DFT code (4 atoms): 14 s on 8 vCPUs (AMD EPYC).", "a search of paths of slip on the learned potential PET-MAD (16 atoms): 24 s on 16 vCPUs (AMD EPYC).", "r²SCAN single points of the perfect crystal, in the DFT code (28 atoms): 909 s on 8 vCPUs (Intel Xeon).", "r²SCAN relaxations and single points along a slip, in the DFT code, 7 runs (28 atoms): 105 to 600 s each on 16 vCPUs (AMD EPYC, AMD EPYC 9R45, Intel Xeon, Intel Xeon Platinum 8488C).", "HSE06 single points on r²SCAN's structures, in the DFT code (28 atoms): 1,484 s on 16 vCPUs (Intel Xeon).", "PBEsol search for the perfect crystal's volume, in the DFT code (4 atoms): 5 s on 8 vCPUs (AMD EPYC).", "PBEsol single points on r²SCAN's structures, in the DFT code (28 atoms): 216 s on 16 vCPUs (AMD EPYC 9755).", "LDA search for the perfect crystal's volume, in the DFT code (4 atoms): 6 s on 8 vCPUs (AMD EPYC).", "LDA single points on r²SCAN's structures, in the DFT code (28 atoms): 229 s on 16 vCPUs (Intel Xeon 6975P-C)."]}